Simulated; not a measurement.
{"series": "Local modes of F_i–O_i in germanium, by charge", "what_changes": "the charge", "about": "These values are gathered from the members' own records, and the series may have further members that aren't given here. A pair of members is compared in the methods that have both. The methods disagree on it if two put it in opposite orders, each by more than any stated margin, and it's otherwise too close to tell if one is within that margin. Signs are counted likewise. A percentage is null where the mean size is within the margin. Agreement between methods doesn't show that they're right.", "quantities": [{"quantity": "the harmonic wavenumber of the highest local vibrational mode of the defect's light atoms and their neighbours, in cm⁻¹", "methods_and_checks": ["Plane-wave PAW DFT in VASP, by finite displacements, in cells of 64 to 224 sites. Each method relaxes the defect itself, on one fixed lattice. A mode counts as local only outside the host's phonon bands, so a defect with none may still vibrate faster than one whose mode lies in a gap between them. Another method's value is for the mode that is highest in r²SCAN, though it may not be that method's own highest. It's r²SCAN's value times their ratio, which may be from a smaller cell or fewer k-points. A small v is a vacancy. For modes of heavier atoms, r²SCAN passed a check against 45 measured lines in semiconductors, with none in an oxide. It found no mode for one. Its harmonic values of the rest were 2.0% off on average and 9% at worst, and its changes between defects in one host were 8% off, with the right sign in 269 of the 270 that were over 3%. HSE06 was about 2% off, and PBEsol and RPBE 3 to 4% too low."], "members": [{"member": "-1", "note": "In r²SCAN it lies 176% above the host's phonon bands. The light atom with the largest share is O (91%), which is nearest to Ge at 1.78 Å and Ge at 1.78 Å.", "r²SCAN": 818.0, "HSE06": 839.0, "PBEsol": 772.0, "RPBE": 755.0}, {"member": "+1", "note": "In r²SCAN it lies 159% above the host's phonon bands. The light atom with the largest share is O (89%), which is nearest to Ge at 1.76 Å and Ge at 1.82 Å.", "r²SCAN": 768.0, "HSE06": 792.0, "PBEsol": 712.0, "RPBE": 690.0}], "agreement": {"margin": 10.0, "all methods": {"on_each_member's_sign": {"agree": 2, "disagree": 0}, "on_each_pair's_order": {"agree": 1, "disagree": 0}}, "HSE06 against r²SCAN": {"on_each_member's_sign": {"agree": 2, "disagree": 0}, "on_each_pair's_order": {"agree": 1, "disagree": 0}, "mean_difference": 22.5, "mean_absolute_difference_as_percent_of_the_mean_size": 2.8, "mean_absolute_difference_in_changes_between_members_as_percent_of_their_mean_size": 6.0}, "PBEsol against r²SCAN": {"on_each_member's_sign": {"agree": 2, "disagree": 0}, "on_each_pair's_order": {"agree": 1, "disagree": 0}, "mean_difference": -51.0, "mean_absolute_difference_as_percent_of_the_mean_size": 6.4, "mean_absolute_difference_in_changes_between_members_as_percent_of_their_mean_size": 20.0}, "RPBE against r²SCAN": {"on_each_member's_sign": {"agree": 2, "disagree": 0}, "on_each_pair's_order": {"agree": 1, "disagree": 0}, "mean_difference": -70.5, "mean_absolute_difference_as_percent_of_the_mean_size": 8.9, "mean_absolute_difference_in_changes_between_members_as_percent_of_their_mean_size": 30.0}}}]}